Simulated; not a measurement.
{"material": "Pmmn Cu₃Al(001) on Pnma NaMgF₃(010)", "family": "metals on semiconductors and insulators", "design": {"substrate": "NaMgF3", "film": "Cu3Al", "fit": 1}, "method": "One abrupt interface between two stoichiometric slabs in vacuum, at 0 K, with the film strained to the substrate. Indices are on the axes of each space group's standard setting. Each crystal was relaxed beforehand in r²SCAN+rVV10 in VASP. The learned potential PET-MAD ranked its faces and endings, and with D3 chose the arrangement, and but for magnetic metals and some other magnets set the film's thinning and inner displacements and each slab's far face, which DFT holds as they are. r²SCAN+rVV10 in our DFT code (PAW, 480 eV, dipole correction) relaxed up to 6 Å on each side of the interface, and the same atoms of each slab alone, for up to three pairs of endings. The values are those of the pair with the highest work of separation less the cost of its two cuts, which is the potential's less what the bare slabs gain in DFT. Band edges are those of the unstrained bulk crystals in HSE06, plus any spin–orbit shift from r²SCAN in VASP, lined up by the atoms' potentials in each slab's middle, and followed to the interface along any field there.", "check_against_measurements": {"summary": "The barriers were compared with published measurements on 249 pairs, whatever face was measured and with a pair's two barriers related by its measured gap, and were 0.45 eV off for electrons and 0.53 for holes (root mean square), with the largest misses on wide gaps. Their differences between two substrates under one metal beat predicting none, though for electrons only narrowly without the gaps of over 5 eV, but those between two metals on one substrate didn't: they were 0.44 eV off against 0.38, though 70% of those measured at 0.2 eV or more had the right sign. The works were compared with those of 62 pairs, mostly from liquid drops on ceramics or glass and then raised by 28% (the median by which the solid metals' calculated surface energies exceed their liquids' measured surface tensions), and were 0.76 J/m² too high on average, most of all on nitrides, SiC and diamond, and their differences were worse than predicting none (1.04 against 0.54 J/m²). The dipole is unchecked. Where two metals' barriers were calculated to differ by 0.65 eV or more, the measured difference was typically a third of that, so a ranking of metals is the calculation's, and may not hold in real contacts. The 25 electron barriers that were calculated at 0.6 eV or less, with 1.5 eV or more for holes, were 0.5 eV too low on average. About a fifth of the library was added after this comparison: most of its magnets, ordered alloys and semimetals, every crystal of over 24 atoms, and those with Pr, Nd or a noble gas. Eleven electron barriers with those metals, seven of them Cr's, were then 0.77 eV off, or 0.43 without Cr on BN, which was 2.2 eV too low. Three more were stopped unfinished.", "properties": {"electron barrier": {"bar": "missed, with an error in a change of substrate of 0.63 eV, against a bar of 0.40 and 1.31 for predicting no change", "least_change_taken_as_resolved": "0.65 eV"}, "hole barrier": {"bar": "missed, with an error in a change of substrate of 0.80 eV, against a bar of 0.40 and 1.71 for predicting no change", "least_change_taken_as_resolved": "0.8 eV"}}, "failed": {"a barrier's change between two metals on one substrate": "an error of 0.44 eV, against a bar of 0.40 and 0.38 for predicting no change", "work of separation": "an error in a change of 1.04 J/m², against a bar of 0.45 and 0.54 for predicting no change"}}, "known_limit": "Against measurements of liquid metals on crystals with a gap, this method's works of separation did worse than predicting no change. They are those of ideal, clean faces, and can be many times the measured ones, above all on diamond, SiC and nitrides.", "warnings": ["Nothing tests how far the two crystals would react in time, or whether this interface could be grown. Other faces, endings or oxygen contents can give very different values."], "substrate": {"formula": "NaMgF3", "space_group": "Pnma", "lattice_lengths_A": [5.442, 7.553, 5.269], "face": "(010)", "cells_in_the_ending": 1, "outer_planes_before_relaxing": "F₂, Mg₂ at 0.4 Å, F₂ at 0.8 Å, Na₂F₂ at 2.3 Å", "on_the_relaxed_bare_face": "each element's outermost atom lies at a depth of 0.0 Å for F, 0.4 Å for Mg and 2.2 Å for Na", "hse06_gap_eV": 9.61, "r2scan_rvv10_gap_without_spin_orbit_coupling_eV": 8.16, "spin_orbit_coupling_included": false, "bare_ionisation_energy_eV": 9.76, "bare_electron_affinity_eV": 0.15}, "film": {"formula": "Cu3Al", "space_group": "Pmmn", "lattice_lengths_A": [4.175, 5.096, 4.498], "face": "(001)", "cells_in_the_ending": 1, "outer_planes_before_relaxing": "CuAl, Cu₂ at 0.8 Å, Cu₂ at 2.2 Å", "on_the_relaxed_bare_face": "each element's outermost atom lies at a depth of 0.0 Å for Al and 0.1 Å for Cu", "note": "The lattice lengths are the unstrained crystal's, and the bare levels the strained film's.", "bare_work_function_eV": 4.59}, "fit": "4 cells of Cu₃Al(001) on 3 of NaMgF₃(010), with [010] along [001], in 86.0 Å² and 246 atoms; the film is strained by +3.4% and −2.2% in the plane and −0.7% along its normal", "values": {"electron_barrier_eV": 3.12, "hole_barrier_eV": 6.49, "work_of_separation_J_per_m2": 0.71, "shortest_distance_across_A": 1.92, "interface_dipole_eV": 1.32}, "standard_errors": {}, "definitions": {"electron_barrier_eV": "The substrate's conduction edge less the Fermi level.", "hole_barrier_eV": "The Fermi level less the substrate's valence edge.", "work_of_separation_J_per_m2": "The energy to part the interface into two relaxed slabs, with the film still strained.", "shortest_distance_across_A": "The shortest distance between an atom of the substrate and one of the film.", "interface_dipole_eV": "How far joining raises the film's levels against the substrate's, from where a common vacuum level puts them."}, "search": ["the learned potential PET-MAD, with D3's dispersion, relaxed 32 placings of 4 pairs of endings, and has a work of separation of 0.93 J/m² for this one", "NaMgF₃ ends, before relaxing and in one cell of its face, in F₂, Mg₂ at 0.4 Å, F₂ at 0.8 Å, Na₂F₂ at 2.3 Å", "Cu₃Al ends, before relaxing and in one cell of its face, in CuAl, Cu₂ at 0.8 Å, Cu₂ at 2.2 Å"], "other_endings": ["in the same DFT with Cu₃Al ending in Cu₂, CuAl at 0.8 Å, CuAl at 2.3 Å, which ranks 0.19 J/m² behind: electron barrier 3.97 eV, hole barrier 5.64 eV, dipole +0.78 eV and work of separation 0.51 J/m², with a bare work function of 4.90 eV for Cu₃Al and Cu–F nearest across (its joined cell's furthest atom, of Cu, moved 0.19 Å)", "in the same DFT with NaMgF₃ ending in Na₂F₂, F₂ at 1.5 Å, Mg₂ at 1.9 Å, F₂ at 2.3 Å, which ranks 0.24 J/m² behind: electron barrier 2.73 eV, hole barrier 6.88 eV, dipole +2.23 eV and work of separation 0.47 J/m², with a bare ionisation energy of 9.23 eV for NaMgF₃ and Al–F nearest across (its joined cell's furthest atom, of F, moved 0.53 Å)"], "bonding": "shortest distance across 1.92 Å (Al–F, the film's atom first); contacts within 1.17 times their covalent radii and 0.7 Å of both atoms' shortest: Al–F 4.7 per nm² at 1.92 Å, Cu–Mg 7.0 per nm² at 3.01–3.16 Å", "structure": {"cell_A": [[5.269, 0.0, 0.0], [0.0, 16.326, 0.0], [0.0, 0.0, 44.8]], "symbols": "Na Na F F F F Mg Mg F F Na Na F F F F Mg Mg F F Na Na F F F F Mg Mg F F Na Na F F F F Mg Mg F F Na Na F F F F Mg Mg F F Na Na F F F F Mg Mg F F Na Na F F F F Mg Mg F F Na Na F F F F Mg Mg F F Na Na F F F F Mg Mg F F Na Na F F F F Mg Mg F F Na Na F F F F Mg Mg F F Na Na F F F F Mg Mg F F Na Na F F F F Mg Mg F F Na Na F F F F Mg Mg F F Na Na F F F F Mg Mg F F Al Cu Cu Cu Cu Cu Cu Al Al Cu Cu Cu Cu Cu Cu Al Al Cu Cu Cu Cu Cu Cu Al Al Cu Cu Cu Cu Cu Cu Al Al Cu Cu Cu Cu Cu Cu Al Al Cu Cu Cu Cu Cu Cu Al Al Cu Cu Cu Cu Cu Cu Al Al Cu Cu Cu Cu Cu Cu Al Al Cu Cu Cu Cu Cu Cu Al Al Cu Cu Cu Cu Cu Cu Al Al Cu Cu Cu Cu Cu Cu Al Al Cu Cu Cu Cu Cu Cu Al", "substrate_atoms": 150, "positions_from_the_learned_potential_A": [[2.7, 0.33, 7.02], [5.2, 3.05, 7.01], [3.04, 2.55, 6.84], [4.86, 5.27, 6.84], [1.02, 1.64, 8.39], [1.61, 4.36, 8.39], [0.01, 0.01, 8.74], [2.62, 2.73, 8.74], [4.24, 3.81, 9.12], [3.67, 1.09, 9.12], [2.71, 5.14, 10.67], [5.19, 2.42, 10.67], [2.13, 2.89, 10.65], [0.5, 0.17, 10.65], [3.68, 1.1, 12.17], [4.22, 3.82, 12.17], [2.63, 2.72, 12.55], [0.0, 0.0, 12.55], [1.59, 4.34, 12.93], [1.05, 1.62, 12.93], [2.56, 0.3, 14.44], [0.07, 3.02, 14.44], [3.14, 2.55, 14.44], [4.76, 5.27, 14.44], [1.05, 1.62, 15.95], [1.59, 4.34, 15.95], [0.0, 0.0, 16.33], [2.63, 2.72, 16.33], [4.22, 3.82, 16.71], [3.68, 1.1, 16.71], [2.71, 5.15, 18.22], [5.19, 2.43, 18.22], [2.13, 2.89, 18.22], [0.51, 0.17, 18.22], [3.69, 1.09, 19.77], [4.21, 3.83, 19.76], [2.62, 2.72, 20.09], [0.01, 16.31, 20.11], [1.53, 4.32, 20.51], [1.06, 1.59, 20.5], [2.57, 0.28, 22.02], [0.06, 3.04, 21.91], [3.14, 2.68, 21.98], [4.75, 5.3, 22.15], [1.03, 1.62, 23.38], [1.54, 4.3, 23.57], [5.25, 0.12, 23.86], [2.56, 2.68, 23.83], [4.15, 3.76, 24.48], [3.62, 1.1, 24.02], [2.7, 5.77, 7.02], [5.2, 8.49, 7.01], [3.04, 7.99, 6.84], [4.86, 10.71, 6.84], [1.02, 7.08, 8.39], [1.61, 9.81, 8.39], [0.01, 5.45, 8.74], [2.62, 8.17, 8.74], [4.24, 9.25, 9.12], [3.67, 6.53, 9.12], [2.71, 10.59, 10.67], [5.19, 7.86, 10.67], [2.13, 8.33, 10.65], [0.5, 5.61, 10.65], [3.68, 6.54, 12.17], [4.22, 9.26, 12.17], [2.63, 8.16, 12.55], [0.0, 5.44, 12.55], [1.59, 9.78, 12.93], [1.05, 7.06, 12.93], [2.56, 5.74, 14.44], [0.07, 8.46, 14.44], [3.14, 7.99, 14.44], [4.76, 10.71, 14.44], [1.05, 7.06, 15.95], [1.59, 9.78, 15.95], [0.0, 5.44, 16.33], [2.63, 8.16, 16.33], [4.22, 9.26, 16.71], [3.68, 6.54, 16.71], [2.71, 10.59, 18.22], [5.19, 7.87, 18.22], [2.13, 8.34, 18.22], [0.51, 5.62, 18.22], [3.66, 6.51, 19.76], [4.22, 9.25, 19.77], [2.63, 8.15, 20.11], [5.25, 5.45, 20.13], [1.58, 9.76, 20.5], [1.04, 7.04, 20.53], [2.53, 5.69, 21.97], [0.07, 8.44, 22.02], [3.15, 7.9, 22.0], [4.76, 10.84, 21.98], [1.19, 7.01, 23.62], [1.6, 9.78, 23.38], [0.09, 5.46, 24.04], [2.66, 8.28, 23.86], [4.29, 9.27, 24.02], [3.85, 6.75, 24.51], [2.7, 11.21, 7.02], [5.2, 13.93, 7.01], [3.04, 13.43, 6.84], [4.86, 16.15, 6.84], [1.02, 12.53, 8.39], [1.61, 15.25, 8.39], [0.01, 10.89, 8.74], [2.62, 13.61, 8.74], [4.24, 14.69, 9.12], [3.67, 11.97, 9.12], [2.71, 16.03, 10.67], [5.19, 13.31, 10.67], [2.13, 13.77, 10.65], [0.5, 11.05, 10.65], [3.68, 11.99, 12.17], [4.22, 14.71, 12.17], [2.63, 13.61, 12.55], [0.0, 10.88, 12.55], [1.59, 15.23, 12.93], [1.05, 12.5, 12.93], [2.56, 11.18, 14.44], [0.07, 13.9, 14.44], [3.14, 13.43, 14.44], [4.76, 16.15, 14.44], [1.05, 12.5, 15.95], [1.59, 15.23, 15.95], [0.0, 10.88, 16.33], [2.63, 13.61, 16.33], [4.22, 14.71, 16.71], [3.68, 11.99, 16.71], [2.71, 16.03, 18.22], [5.19, 13.31, 18.22], [2.13, 13.78, 18.22], [0.51, 11.06, 18.22], [3.69, 11.99, 19.76], [4.24, 14.68, 19.75], [2.66, 13.61, 20.13], [0.01, 10.88, 20.09], [1.6, 15.21, 20.53], [1.1, 12.48, 20.51], [2.58, 11.21, 21.91], [0.11, 13.86, 21.97], [3.15, 13.47, 22.15], [4.76, 16.06, 22.0], [1.1, 12.45, 23.56], [1.44, 15.17, 23.62], [0.07, 10.84, 23.83], [2.55, 13.63, 24.04], [4.05, 14.91, 24.51], [3.76, 11.92, 24.48], [1.32, 9.36, 37.96], [3.96, 9.36, 37.91], [2.64, 7.32, 37.36], [0.0, 7.32, 37.35], [2.64, 9.36, 35.79], [0.01, 9.36, 35.79], [1.32, 7.32, 35.15], [3.96, 7.32, 35.14], [1.32, 9.36, 33.61], [3.96, 9.36, 33.62], [2.64, 7.32, 32.94], [0.01, 7.32, 32.94], [2.64, 9.36, 31.46], [0.0, 9.36, 31.46], [1.32, 7.33, 30.76], [3.96, 7.32, 30.77], [1.32, 9.36, 29.21], [3.94, 9.36, 29.24], [2.66, 7.32, 28.58], [5.26, 7.33, 28.58], [2.66, 9.34, 26.95], [5.22, 9.37, 26.96], [1.32, 7.32, 26.51], [3.97, 7.23, 26.35], [1.32, 13.44, 37.96], [3.96, 13.44, 37.91], [2.64, 11.4, 37.36], [0.0, 11.4, 37.35], [2.64, 13.44, 35.79], [0.01, 13.44, 35.79], [1.32, 11.4, 35.15], [3.96, 11.4, 35.14], [1.32, 13.44, 33.61], [3.96, 13.44, 33.62], [2.64, 11.4, 32.94], [0.01, 11.4, 32.94], [2.64, 13.44, 31.46], [0.0, 13.44, 31.46], [1.32, 11.39, 30.77], [3.95, 11.4, 30.78], [1.32, 13.44, 29.29], [3.94, 13.44, 29.26], [2.64, 11.39, 28.57], [5.23, 11.39, 28.6], [2.59, 13.45, 27.09], [0.02, 13.43, 27.11], [1.27, 11.39, 26.53], [3.88, 11.49, 26.33], [1.32, 1.2, 37.96], [3.96, 1.19, 37.91], [2.64, 15.48, 37.36], [0.0, 15.48, 37.35], [2.64, 1.2, 35.79], [0.01, 1.2, 35.79], [1.32, 15.48, 35.15], [3.96, 15.48, 35.14], [1.32, 1.2, 33.61], [3.96, 1.2, 33.62], [2.64, 15.48, 32.94], [0.01, 15.49, 32.94], [2.64, 1.2, 31.46], [0.0, 1.2, 31.46], [1.32, 15.49, 30.76], [3.96, 15.49, 30.77], [1.33, 1.2, 29.21], [3.97, 1.2, 29.24], [2.66, 15.5, 28.58], [5.26, 15.48, 28.58], [2.69, 1.21, 26.96], [5.26, 1.17, 26.94], [1.32, 15.48, 26.51], [3.94, 15.39, 26.35], [1.32, 5.28, 37.96], [3.96, 5.28, 37.91], [2.64, 3.24, 37.36], [0.0, 3.24, 37.35], [2.64, 5.28, 35.79], [0.01, 5.28, 35.79], [1.32, 3.24, 35.15], [3.96, 3.24, 35.14], [1.32, 5.28, 33.61], [3.96, 5.28, 33.62], [2.64, 3.24, 32.94], [0.01, 3.24, 32.94], [2.64, 5.28, 31.46], [0.0, 5.28, 31.46], [1.32, 3.23, 30.77], [3.96, 3.24, 30.78], [1.32, 5.28, 29.29], [3.97, 5.28, 29.26], [2.68, 3.23, 28.6], [0.01, 3.22, 28.57], [2.63, 5.26, 27.12], [0.05, 5.28, 27.08], [1.38, 3.23, 26.53], [4.03, 3.32, 26.33]], "relaxed_positions_A": [[2.7, 0.33, 7.02], [5.2, 3.05, 7.01], [3.04, 2.55, 6.84], [4.86, 5.27, 6.84], [1.02, 1.64, 8.39], [1.61, 4.36, 8.39], [0.01, 0.01, 8.74], [2.62, 2.73, 8.74], [4.24, 3.81, 9.12], [3.67, 1.09, 9.12], [2.71, 5.14, 10.67], [5.19, 2.42, 10.67], [2.13, 2.89, 10.65], [0.5, 0.17, 10.65], [3.68, 1.1, 12.17], [4.22, 3.82, 12.17], [2.63, 2.72, 12.55], [0.0, 0.0, 12.55], [1.59, 4.34, 12.93], [1.05, 1.62, 12.93], [2.56, 0.3, 14.44], [0.07, 3.02, 14.44], [3.14, 2.55, 14.44], [4.76, 5.27, 14.44], [1.05, 1.62, 15.95], [1.59, 4.34, 15.95], [0.0, 0.0, 16.33], [2.63, 2.72, 16.33], [4.22, 3.82, 16.71], [3.68, 1.1, 16.71], [2.71, 5.15, 18.22], [5.19, 2.43, 18.22], [2.13, 2.89, 18.22], [0.51, 0.17, 18.22], [3.68, 1.1, 19.75], [4.21, 3.84, 19.74], [2.62, 2.72, 20.1], [0.01, 16.31, 20.12], [1.54, 4.34, 20.49], [1.04, 1.62, 20.48], [2.57, 0.25, 22.05], [0.06, 3.04, 21.95], [3.13, 2.69, 21.97], [4.74, 5.31, 22.13], [1.05, 1.58, 23.34], [1.5, 4.25, 23.54], [5.25, 0.1, 23.86], [2.55, 2.66, 23.84], [4.13, 3.76, 24.46], [3.63, 1.1, 23.96], [2.7, 5.77, 7.02], [5.2, 8.49, 7.01], [3.04, 7.99, 6.84], [4.86, 10.71, 6.84], [1.02, 7.08, 8.39], [1.61, 9.81, 8.39], [0.01, 5.45, 8.74], [2.62, 8.17, 8.74], [4.24, 9.25, 9.12], [3.67, 6.53, 9.12], [2.71, 10.59, 10.67], [5.19, 7.86, 10.67], [2.13, 8.33, 10.65], [0.5, 5.61, 10.65], [3.68, 6.54, 12.17], [4.22, 9.26, 12.17], [2.63, 8.16, 12.55], [0.0, 5.44, 12.55], [1.59, 9.78, 12.93], [1.05, 7.06, 12.93], [2.56, 5.74, 14.44], [0.07, 8.46, 14.44], [3.14, 7.99, 14.44], [4.76, 10.71, 14.44], [1.05, 7.06, 15.95], [1.59, 9.78, 15.95], [0.0, 5.44, 16.33], [2.63, 8.16, 16.33], [4.22, 9.26, 16.71], [3.68, 6.54, 16.71], [2.71, 10.59, 18.22], [5.19, 7.87, 18.22], [2.13, 8.34, 18.22], [0.51, 5.62, 18.22], [3.66, 6.53, 19.72], [4.22, 9.26, 19.75], [2.63, 8.15, 20.12], [5.24, 5.46, 20.14], [1.59, 9.78, 20.48], [1.02, 7.07, 20.51], [2.52, 5.68, 22.02], [0.07, 8.42, 22.05], [3.15, 7.88, 21.99], [4.78, 10.86, 21.97], [1.2, 6.97, 23.58], [1.59, 9.75, 23.34], [0.07, 5.45, 24.06], [2.66, 8.26, 23.86], [4.28, 9.26, 23.96], [3.85, 6.75, 24.51], [2.7, 11.21, 7.02], [5.2, 13.93, 7.01], [3.04, 13.43, 6.84], [4.86, 16.15, 6.84], [1.02, 12.53, 8.39], [1.61, 15.25, 8.39], [0.01, 10.89, 8.74], [2.62, 13.61, 8.74], [4.24, 14.69, 9.12], [3.67, 11.97, 9.12], [2.71, 16.03, 10.67], [5.19, 13.31, 10.67], [2.13, 13.77, 10.65], [0.5, 11.05, 10.65], [3.68, 11.99, 12.17], [4.22, 14.71, 12.17], [2.63, 13.61, 12.55], [0.0, 10.88, 12.55], [1.59, 15.23, 12.93], [1.05, 12.5, 12.93], [2.56, 11.18, 14.44], [0.07, 13.9, 14.44], [3.14, 13.43, 14.44], [4.76, 16.15, 14.44], [1.05, 12.5, 15.95], [1.59, 15.23, 15.95], [0.0, 10.88, 16.33], [2.63, 13.61, 16.33], [4.22, 14.71, 16.71], [3.68, 11.99, 16.71], [2.71, 16.03, 18.22], [5.19, 13.31, 18.22], [2.13, 13.78, 18.22], [0.51, 11.06, 18.22], [3.7, 12.0, 19.74], [4.24, 14.69, 19.72], [2.66, 13.62, 20.14], [0.02, 10.89, 20.1], [1.61, 15.23, 20.51], [1.1, 12.5, 20.49], [2.58, 11.21, 21.95], [0.12, 13.84, 22.02], [3.16, 13.47, 22.13], [4.76, 16.05, 21.99], [1.14, 12.42, 23.54], [1.43, 15.14, 23.58], [0.08, 10.83, 23.84], [2.56, 13.62, 24.06], [4.05, 14.91, 24.51], [3.78, 11.92, 24.46], [1.32, 9.36, 38.05], [3.96, 9.36, 38.0], [2.64, 7.31, 37.45], [0.0, 7.32, 37.45], [2.64, 9.36, 35.88], [0.01, 9.36, 35.88], [1.32, 7.32, 35.24], [3.95, 7.32, 35.23], [1.32, 9.36, 33.71], [3.95, 9.36, 33.71], [2.63, 7.32, 33.03], [0.01, 7.32, 33.03], [2.64, 9.36, 31.55], [-0.0, 9.36, 31.55], [1.32, 7.33, 30.83], [3.96, 7.32, 30.84], [1.31, 9.36, 29.28], [3.94, 9.36, 29.32], [2.66, 7.32, 28.64], [5.25, 7.34, 28.63], [2.65, 9.34, 27.02], [5.21, 9.38, 27.03], [1.32, 7.33, 26.56], [3.97, 7.22, 26.36], [1.32, 13.44, 38.05], [3.96, 13.44, 38.0], [2.64, 11.4, 37.45], [0.0, 11.4, 37.45], [2.64, 13.44, 35.88], [0.01, 13.44, 35.88], [1.32, 11.4, 35.24], [3.95, 11.4, 35.23], [1.32, 13.44, 33.71], [3.95, 13.44, 33.71], [2.63, 11.4, 33.03], [0.01, 11.4, 33.03], [2.64, 13.44, 31.55], [-0.0, 13.44, 31.55], [1.32, 11.39, 30.83], [3.95, 11.4, 30.84], [1.33, 13.44, 29.35], [3.94, 13.44, 29.33], [2.64, 11.38, 28.61], [5.22, 11.39, 28.65], [2.59, 13.45, 27.13], [0.01, 13.43, 27.16], [1.26, 11.39, 26.56], [3.87, 11.49, 26.34], [1.32, 1.19, 38.05], [3.96, 1.19, 38.0], [2.64, 15.48, 37.45], [0.0, 15.48, 37.45], [2.64, 1.19, 35.88], [0.01, 1.19, 35.88], [1.32, 15.48, 35.24], [3.95, 15.48, 35.23], [1.32, 1.2, 33.71], [3.95, 1.19, 33.71], [2.63, 15.48, 33.03], [0.01, 15.48, 33.03], [2.64, 1.2, 31.55], [-0.0, 1.19, 31.55], [1.32, 15.49, 30.83], [3.95, 15.48, 30.84], [1.33, 1.2, 29.28], [3.97, 1.19, 29.32], [2.66, 15.5, 28.63], [5.25, 15.48, 28.64], [2.7, 1.21, 27.03], [5.25, 1.17, 27.02], [1.32, 15.49, 26.56], [3.94, 15.39, 26.36], [1.32, 5.28, 38.05], [3.96, 5.27, 38.0], [2.64, 3.23, 37.45], [0.0, 3.23, 37.45], [2.64, 5.27, 35.88], [0.01, 5.28, 35.88], [1.32, 3.23, 35.24], [3.95, 3.24, 35.23], [1.32, 5.28, 33.71], [3.95, 5.28, 33.71], [2.63, 3.23, 33.03], [0.01, 3.24, 33.03], [2.64, 5.28, 31.55], [-0.0, 5.28, 31.55], [1.32, 3.22, 30.83], [3.96, 3.23, 30.84], [1.32, 5.27, 29.35], [3.97, 5.28, 29.33], [2.69, 3.23, 28.65], [-0.0, 3.22, 28.61], [2.64, 5.26, 27.16], [0.05, 5.28, 27.13], [1.38, 3.22, 26.56], [4.04, 3.32, 26.33]], "largest_force_eV_per_A": 0.01}, "run_times": ["structure search with the learned potential PET-MAD and D3 (246 atoms): 525 s on 16 vCPUs (AMD EPYC).", "r²SCAN+rVV10 potentials and edges of a bulk crystal in our DFT code (20 atoms): 5 s on 16 vCPUs (AMD EPYC).", "HSE06 band edges of a bulk crystal in our DFT code (20 atoms): 13 s on 16 vCPUs (AMD EPYC).", "r²SCAN+rVV10 relaxation of a slab in our DFT code, 8 runs (96 to 246 atoms): 169 to 4,446 s each on 16 vCPUs (Intel Xeon).", "r²SCAN+rVV10 single point of a slab in our DFT code, 7 runs (96 to 246 atoms): 104 to 1,000 s each on 16 vCPUs (Intel Xeon)."]}